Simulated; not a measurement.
{"property": "segregation of a dopant, solute or vacancy to a planar fault", "host": "Al3Sc", "host_structure": "L1₂", "fault": "superlattice intrinsic stacking fault on (1 1 1), with a shift of 1/3[-1 -1 2]", "guest": "Pd on a site of Al", "series": ["Guests on sites of Al at the superlattice intrinsic stacking fault on (1 1 1), with a shift of 1/3[-1 -1 2] in L1₂ Al3Sc"], "definition": "A segregation energy is that of the cell with the guest at a site, less that with it at the reference, 10.6 Å from the fault's middle. A negative one means that the fault binds the guest.", "method": "r²SCAN, with plane waves and PAW, in a fixed periodic cell of 120 sites, in which the faults lie 24 Å apart and the guest 10.0 Å from its images. The learned potential PET-MAD, which knows no charge, relaxed 15 starts, with the guest or its neighbours pushed off each site. r²SCAN relaxed every atom, from each ideal site, keeping each start's symmetry. The plane waves faded out smoothly about a cutoff of 390 eV, with Gaussian smearing of 0.2 eV, and energies are taken to zero width. It was relaxed on 3×3×1 k-points, and its energy is on 7×7×2. The DFT code's search for lower electronic states ran on each final structure, on the coarser mesh, and included magnetic ones. PBEsol and RPBE repeated the main sites as single points on r²SCAN's structures, at 360 and 360 eV. The structures were scaled by 0.996 for PBEsol and 1.013 for RPBE, which brings the pure host to that functional's own volume. There is no spin–orbit coupling, and no vibration or temperature. Neighbours are listed out to 3.53 Å, or to 1.22 times the nearest one's distance if that is more.", "known_errors": "These segregation energies haven't been checked against measurements. Wider or longer cells, or denser k-meshes, moved the energies of ten substitutional solutes in nonmagnetic elemental metals by 0.005 eV (5%) on average, and at most by 0.02. Larger cells weren't tried in compounds. A search with three times the starts and no symmetry changed one of 13 cases drawn at random, none of them an interstitial, by over 0.01 eV. That was Ni in TiN, by 0.06, which can leave its site in several directions. A metal's expansion is an estimate, corrected by the finer mesh's stress and a guessed stiffness, and can differ by 0.05 Å from its relaxed structure's.", "doubts": ["Some of these results are doubtful; see the notes after them."], "segregation_energy_on_the_site_nearest_the_fault's_middle_eV": {"r2SCAN": -0.193, "PBEsol": -0.172, "RPBE": -0.152}, "agreement": "The methods agree on the sign. They span 0.041, or 24% of their mean size.", "sites": [{"height_ang": 1.16, "segregation_energy_eV": {"r2SCAN": -0.193, "PBEsol": -0.172, "RPBE": -0.152}, "r2SCAN": {"without_the_guest": {"neighbours_ang": "2 Al at 2.744, 2 Al at 2.832, 2 Al at 2.854, 2 Sc at 2.891, 1 Sc at 2.910, 1 Sc at 2.919, 2 Al at 3.036", "bader_charge_e": -0.47}, "neighbours_ang": "1 Al at 2.699, 1 Al at 2.704, 2 Al at 2.785, 2 Al at 2.797, 2 Al at 2.899, 1 Sc at 2.925, 1 Sc at 2.944, 2 Sc at 2.966", "move_off_the_site_ang": 0.05, "bader_charge_e": -1.93, "segregation_on_the_coarser_mesh_eV": -0.187}}, {"height_ang": 3.5, "segregation_energy_eV": {"r2SCAN": -0.007, "PBEsol": 0.007, "RPBE": 0.006}, "r2SCAN": {"without_the_guest": {"neighbours_ang": "2 Al at 2.854, 2 Al at 2.877, 1 Sc at 2.881, 2 Al at 2.886, 3 Sc at 2.890, 2 Al at 2.903", "bader_charge_e": -0.37}, "neighbours_ang": "4 Al at 2.774, 2 Al at 2.800, 2 Al at 2.833, 1 Sc at 2.949, 2 Sc at 2.958, 1 Sc at 2.977", "move_off_the_site_ang": 0.03, "bader_charge_e": -1.87, "segregation_on_the_coarser_mesh_eV": -0.011}}, {"height_ang": 5.86, "segregation_energy_eV": {"r2SCAN": -0.049}, "r2SCAN": {"without_the_guest": {"neighbours_ang": "6 Al at 2.888, 4 Sc at 2.892, 2 Al at 2.891", "bader_charge_e": -0.43}, "neighbours_ang": "3 Al at 2.792, 3 Al at 2.799, 2 Al at 2.812, 3 Sc at 2.960, 1 Sc at 2.969", "move_off_the_site_ang": 0.01, "bader_charge_e": -1.88, "segregation_on_the_coarser_mesh_eV": -0.059}}, {"height_ang": 8.22, "segregation_energy_eV": {"r2SCAN": -0.031}, "r2SCAN": {"without_the_guest": {"neighbours_ang": "8 Al at 2.890, 3 Sc at 2.891, 1 Sc at 2.902", "bader_charge_e": -0.42}, "neighbours_ang": "5 Al at 2.799, 3 Al at 2.805, 3 Sc at 2.959, 1 Sc at 2.967", "move_off_the_site_ang": 0.0, "bader_charge_e": -1.86, "segregation_on_the_coarser_mesh_eV": -0.03}}, {"height_ang": 10.58, "role": "the reference", "stands_at_eV": 0.0, "r2SCAN": {"without_the_guest": {"neighbours_ang": "8 Al at 2.891, 4 Sc at 2.890", "bader_charge_e": -0.42}, "neighbours_ang": "7 Al at 2.800, 1 Al at 2.804, 2 Sc at 2.957, 2 Sc at 2.961", "move_off_the_site_ang": 0.0, "bader_charge_e": -1.86}}], "change_in_the_fault's_energy_for_each_percent_of_those_sites_mJ_per_m2": {"about": "It's an estimate for dilute guests spread at random, with no segregation. One part sums the energies on the 6 atomic planes of Al nearest the fault, and is uncertain by about 3.1, from the reference alone. The other is from the fault's own stress, as each per cent changes the lattice by −0.022%, taken as alike along all axes.", "r2SCAN": -7.5, "its_parts": {"from_the_sites": -8.3, "from_the_lattice": 0.8}}, "relaxation_volume_at_the_reference_from_the_cell's_pressure_r2SCAN_ang3": -1.5, "clean_fault_r2SCAN": {"energy_mJ_per_m2": 224, "expansion_along_the_normal_ang": -0.08, "volume_for_each_site_ang3": 17.03}, "perfect_crystal_r2SCAN": {"space_group": "Pm-3m (221)", "unstrained_cell_to_which_the_indices_refer": {"a_ang": 4.087, "b_ang": 4.087, "c_ang": 4.087, "alpha": 90.0, "beta": 90.0, "gamma": 90.0}, "bulk_modulus_at_fixed_shape_and_sites_GPa": 94}, "structures_r2SCAN": {"about": "The atoms are those nearest the guest, in Å from it, with z along the fault's normal.", "cell_ang": [[8.669, -5.005, 0.0], [0.0, 10.01, 0.0], [-2.89, -1.668, 23.551]], "at_a_height_of_1.16_ang": ["Pd 0.000 0.000 0.000", "Al -2.699 0.017 0.003", "Al -1.362 2.336 0.002", "Al -1.381 -0.766 -2.293", "Al -0.023 1.585 -2.293", "Al 0.037 1.612 2.285", "Al -1.378 -0.835 2.287", "Al 2.899 0.021 0.006", "Al 1.434 -2.519 0.007", "Sc 1.489 -0.855 -2.368", "Sc 1.489 -0.858 2.390", "Sc -1.453 -2.584 -0.025", "Sc 1.514 2.552 -0.024", "Al -2.786 1.613 -2.349", "Al -2.855 1.649 2.350", "Al 0.017 -3.348 2.345", "Al 2.909 1.660 2.345", "Al 0.105 -3.391 -2.340", "Al 2.992 1.610 -2.340", "Al 0.028 -0.010 -4.669", "Sc -4.275 2.470 -0.019", "Sc -1.411 4.147 -2.293", "Sc -4.295 -0.844 2.319", "Sc -1.416 4.143 2.319", "Sc -1.406 0.816 4.688", "Al 0.113 -4.961 0.007", "Al -2.852 -3.349 2.349", "Al 0.023 -1.688 4.700", "Al 1.476 0.828 4.699", "Al 2.854 -3.381 -2.337"], "at_the_reference": ["Pd 0.000 0.000 0.000", "Al -2.799 0.002 -0.003", "Al -0.007 -1.615 -2.286", "Al 2.799 0.000 0.006", "Al -1.395 -0.815 2.288", "Al 0.010 1.618 2.286", "Al 1.397 0.815 -2.287", "Al 1.402 -2.426 0.007", "Al -1.400 2.429 -0.005", "Sc -1.478 0.855 -2.412", "Sc -1.479 -2.562 0.000", "Sc 1.482 2.563 -0.001", "Sc 1.480 -0.853 2.419", "Al -2.892 -1.664 -2.357", "Al 0.003 -3.336 2.358", "Al 2.891 1.667 2.358", "Al 2.888 -1.667 -2.361", "Al -0.003 3.339 -2.357", "Al -2.889 1.670 2.362", "Sc -1.431 0.829 4.706", "Sc 4.321 0.832 -2.349", "Sc 1.441 -4.157 -2.349", "Sc -4.320 -0.831 2.355", "Sc -1.439 4.160 2.355", "Sc 1.432 -0.827 -4.720", "Al -2.880 -3.336 2.365", "Al -1.450 -0.833 -4.715", "Al -0.002 1.673 -4.715", "Al -4.334 -2.502 0.000", "Al 0.002 -5.004 0.002"]}, "notes_on_the_results": {"doubts": ["The two farthest sites differ by 0.031 eV, or 16% of the largest energy near the fault, so the reference is that uncertain."]}, "run_times": ["r²SCAN relaxation of the perfect crystal, in the DFT code (4 atoms): 14 s on 8 vCPUs (AMD EPYC).", "a search of a boundary's structures on the learned potential PET-MAD (40 atoms): 38 s on 16 vCPUs (Intel Xeon).", "r²SCAN relaxation of a fault, with single points of it and of the perfect crystal, in the DFT code (40 atoms): 290 s on 16 vCPUs (AMD EPYC).", "a search of a guest's sites and forms on the learned potential PET-MAD (120 atoms): 30 s on 16 vCPUs (AMD EPYC).", "r²SCAN runs of the wide cell without a guest, in the DFT code, 2 runs (120 atoms): 54 to 127 s each on 16 vCPUs (AMD EPYC).", "r²SCAN relaxation and single point of a guest at one site, in the DFT code, 5 runs (120 atoms): 422 to 692 s each on 16 vCPUs (AMD EPYC, Intel Xeon).", "PBEsol search for the perfect crystal's volume, in the DFT code (4 atoms): 5 s on 8 vCPUs (AMD EPYC).", "PBEsol single points on r²SCAN's structures, in the DFT code, 3 runs (120 atoms): 300 to 788 s each on 16 vCPUs (Intel Xeon).", "RPBE search for the perfect crystal's volume, in the DFT code (4 atoms): 6 s on 8 vCPUs (AMD EPYC).", "RPBE single points on r²SCAN's structures, in the DFT code, 3 runs (120 atoms): 518 to 818 s each on 16 vCPUs (Intel Xeon)."]}